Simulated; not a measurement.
{"property": "energy of slip along a plane", "host": "SiC", "host_structure": "wurtzite", "slip": "slip by 1/3[1 -1 0 0] on (0 0 0 1), in the glide set", "series": ["The slip by 1/3[1 -1 0 0] on (0 0 0 1), in the glide set in wurtzite crystals", "Slip in wurtzite SiC"], "definition": "It's the generalised stacking-fault energy: the excess over the perfect crystal, for each unit of area, as the crystal above a plane slips on that below. Its highest value is the unstable fault energy, and isn't a dislocation's Peierls barrier. On the straight path the atoms and the cell relax only along the normal. No atom relaxes along the vector, and the plane keeps its smallest cell, so a lower route may exist. Where the plane has unlike gaps between its layers of atoms, the curve is for one of them, which the structure shows.", "method": "r²SCAN, with plane waves and PAW, in a leaning periodic cell of 16 atoms with no vacuum, and one slip plane in its 20 Å. The learned potential PET-MAD mapped 77 shifts, up to 0.6 Å to either side of the straight path. It found no route over 4% lower, and r²SCAN's top fell by under 2% when it was shaken and freed sideways. The plane waves faded out smoothly about a cutoff of 390 eV, with Gaussian smearing of 0.05 eV, and energies are taken to zero width. It was relaxed on 9×9×1 k-points, and its energy is on 15×15×1. The DFT code's search for lower electronic states ran on each final structure, and included magnetic ones. HSE06, PBEsol and LDA repeated the highest points and the end as single points on r²SCAN's structures, at 390, 390 and 390 eV. The structures were scaled by 1.000 for PBEsol and 0.994 for LDA, which brings the pure host to that functional's own volume. HSE06 took the coarser mesh, and its energies add r²SCAN's change from that to the finer one. There is no spin–orbit coupling, and no vibration or temperature. Neighbours are listed out to 2.30 Å, or to 1.22 times the nearest one's distance if that is more.", "known_errors": "The energy of slip hasn't been checked against measurements. Cells half as long again moved six curves' tops by 0.3% on average. A search on a wider grid, with about four times the points, found no lower unbroken path for any of 20 curves drawn at random.", "geometry_r2SCAN": {"vector_in_the_printed_cells_ang": [0.0, 1.776, 0.0], "its_length_ang": 1.776, "gap_between_the_atomic_planes_ang": 0.627}, "straight_path": {"highest_energy_mJ_per_m2": {"r2SCAN": 3107, "HSE06": 3182, "PBEsol": 2990, "LDA": 3083}, "agreement": "The methods agree on the sign. They span 192, or 6% of their mean size.", "its_share_of_the_vector": 0.5, "steepest_slope_r2SCAN_GPa": 55.39, "curve_r2SCAN": {"share_of_the_vector": [0.1, 0.2, 0.3, 0.4, 0.5, 0.6, 0.7, 0.8, 0.9, 1.0], "energy_mJ_per_m2": [446, 1370, 2277, 2893, 3107, 2888, 2262, 1340, 403, -47.6], "restoring_stress_GPa": [44.2, 55.22, 44.48, 23.93, -0.11, -24.34, -45.22, -56.05, -44.72, 0.01], "expansion_along_the_normal_ang": [0.01, 0.04, 0.08, 0.1, 0.11, 0.1, 0.07, 0.03, 0.0, -0.02], "gap_on_the_mesh_eV": [2.61, 1.77, 1.1, 0.56, 0.28, 0.28, 0.57, 1.2, 2.02, 2.43], "shortest_distance_across_the_plane_ang": ["C–Si 1.81", "C–Si 1.77", "C–Si 1.75", "C–Si 1.74", "C–Si 1.74", "C–Si 1.74", "C–Si 1.75", "C–Si 1.77", "C–Si 1.81", "C–Si 1.88"]}, "at_the_highest_point_r2SCAN": {"on_the_coarser_mesh_mJ_per_m2": 3108, "nearest_inequivalent_atoms": [{"element": "C", "height_ang": -2.89, "neighbours_ang": "3 Si at 1.884, 1 Si at 1.889", "bader_charge_e": -2.89}, {"element": "Si", "height_ang": -2.26, "neighbours_ang": "1 C at 1.856, 3 C at 1.884", "bader_charge_e": 2.92}, {"element": "C", "height_ang": -0.4, "neighbours_ang": "2 Si at 1.737, 1 Si at 1.856", "bader_charge_e": -2.82}, {"element": "Si", "height_ang": 0.4, "neighbours_ang": "2 C at 1.737, 1 C at 1.867", "bader_charge_e": 2.81}, {"element": "C", "height_ang": 2.27, "neighbours_ang": "1 Si at 1.867, 3 Si at 1.883", "bader_charge_e": -2.92}, {"element": "Si", "height_ang": 2.9, "neighbours_ang": "3 C at 1.883, 1 C at 1.890", "bader_charge_e": 2.9}], "cell_ang": [[3.075, 0.0, 0.0], [1.538, 2.663, 0.0], [0.0, 0.888, 20.301]], "atoms_ang": ["Si 1.538 0.888 0.337", "C 1.538 0.888 2.226", "Si 3.075 1.776 2.862", "C 3.075 1.776 4.750", "Si 1.538 0.888 5.387", "C 1.538 0.888 7.275", "Si 3.075 1.776 7.905", "C 3.075 1.776 9.760", "Si 1.538 1.776 10.568", "C 1.538 1.776 12.435", "Si 3.075 2.663 13.063", "C 3.075 2.663 14.952", "Si 1.538 1.776 15.588", "C 1.538 1.776 17.477", "Si 3.075 2.663 18.113", "C 3.075 2.663 20.002"]}}, "energy_at_the_straight_path's_end_mJ_per_m2": {"r2SCAN": -47.6}, "perfect_crystal_r2SCAN": {"space_group": "P6_3mc (186)", "unstrained_cell_to_which_the_indices_refer": {"a_ang": 3.075, "b_ang": 3.075, "c_ang": 5.048, "alpha": 90.0, "beta": 90.0, "gamma": 120.0}, "bulk_modulus_at_fixed_shape_and_sites_GPa": 227, "unstrained_gap_eV": 2.66, "atoms": [{"element": "Si", "neighbours_ang": "3 C at 1.883, 1 C at 1.897", "bader_charge_e": 2.9}, {"element": "C", "neighbours_ang": "3 Si at 1.883, 1 Si at 1.897", "bader_charge_e": -2.9}]}, "run_times": ["r²SCAN relaxation of the perfect crystal, in the DFT code (4 atoms): 8 s on 8 vCPUs (AMD EPYC).", "a search of paths of slip on the learned potential PET-MAD (12 atoms): 28 s on 16 vCPUs (AMD EPYC).", "r²SCAN single points of the perfect crystal, in the DFT code (16 atoms): 19 s on 8 vCPUs (AMD EPYC 9755).", "r²SCAN relaxations and single points along a slip, in the DFT code, 2 runs (16 atoms): 35 to 212 s each on 16 vCPUs (AMD EPYC, Intel Xeon 6975P-C).", "HSE06 single points on r²SCAN's structures, in the DFT code (16 atoms): 108 s on 16 vCPUs (Intel Xeon 6975P-C).", "PBEsol search for the perfect crystal's volume, in the DFT code (4 atoms): 11 s on 8 vCPUs (Intel Xeon).", "PBEsol single points on r²SCAN's structures, in the DFT code (16 atoms): 35 s on 16 vCPUs (AMD EPYC).", "LDA search for the perfect crystal's volume, in the DFT code (4 atoms): 10 s on 8 vCPUs (Intel Xeon).", "LDA single points on r²SCAN's structures, in the DFT code (16 atoms): 35 s on 16 vCPUs (Intel Xeon)."]}